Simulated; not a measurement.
{"series": "Ordered monolayers: R = octyl; Si(111), with one H on each top Si atom; 3.91 molecules per nm²", "what_changes": "the head", "about": "These values are gathered from the members' own records, and the series may have further members that aren't given here. A pair of members is compared in the methods that have both. The methods disagree on it if two put it in opposite orders, each by more than any stated margin, and it's otherwise too close to tell if one is within that margin. Signs are counted likewise. A percentage is null where the mean size is within the margin. Agreement between methods doesn't show that they're right.", "quantities": [{"quantity": "the energy of the equation, per molecule, in eV", "methods_and_checks": ["Plane-wave PAW DFT in VASP 6.6.1, at 0 K with no vibrations. rev-vdW-DF2 relaxed the structures, and r²SCAN+rVV10, optB88-vdW and BEEF-vdW are single points on those. These calculations missed our marks against measured monolayers, as their changes of work function are off by 69 to 87%, mostly too negative, and their energies are unchecked. A second, harder search of 55 random layers found a packing over 0.1 eV lower for 3 of them, by up to 0.3 eV (16%). It moved their changes of work function, which depend strongly on the packing, by about 0.14 eV (12%) on average, and by up to 1.6 eV."], "members": [{"member": "Si–H* + R–CH=CH₂ → Si–CH₂CH₂R*", "rev-vdW-DF2": -2.02, "r²SCAN+rVV10": -2.1, "optB88-vdW": -2.3, "BEEF-vdW": -1.69}, {"member": "Si–H* + R–C≡CH → Si–CH=CHR*", "rev-vdW-DF2": -2.64, "r²SCAN+rVV10": -2.72, "optB88-vdW": -2.91, "BEEF-vdW": -2.39}], "agreement": {"margin": 0.1, "all methods": {"on_each_member's_sign": {"agree": 2, "disagree": 0}, "on_each_pair's_order": {"agree": 1, "disagree": 0}}, "r²SCAN+rVV10 against rev-vdW-DF2": {"on_each_member's_sign": {"agree": 2, "disagree": 0}, "on_each_pair's_order": {"agree": 1, "disagree": 0}, "mean_difference": -0.08, "mean_absolute_difference_as_percent_of_the_mean_size": 3.4, "mean_absolute_difference_in_changes_between_members_as_percent_of_their_mean_size": 0.0}, "optB88-vdW against rev-vdW-DF2": {"on_each_member's_sign": {"agree": 2, "disagree": 0}, "on_each_pair's_order": {"agree": 1, "disagree": 0}, "mean_difference": -0.275, "mean_absolute_difference_as_percent_of_the_mean_size": 11.8, "mean_absolute_difference_in_changes_between_members_as_percent_of_their_mean_size": 1.6}, "BEEF-vdW against rev-vdW-DF2": {"on_each_member's_sign": {"agree": 2, "disagree": 0}, "on_each_pair's_order": {"agree": 1, "disagree": 0}, "mean_difference": 0.29, "mean_absolute_difference_as_percent_of_the_mean_size": 12.4, "mean_absolute_difference_in_changes_between_members_as_percent_of_their_mean_size": 12.9}}}, {"quantity": "the change of work function, in eV", "methods_and_checks": ["Plane-wave PAW DFT in VASP 6.6.1, at 0 K with no vibrations. rev-vdW-DF2 relaxed the structures, and r²SCAN+rVV10, optB88-vdW and BEEF-vdW are single points on those. These calculations missed our marks against measured monolayers, as their changes of work function are off by 69 to 87%, mostly too negative, and their energies are unchecked. A second, harder search of 55 random layers found a packing over 0.1 eV lower for 3 of them, by up to 0.3 eV (16%). It moved their changes of work function, which depend strongly on the packing, by about 0.14 eV (12%) on average, and by up to 1.6 eV."], "members": [{"member": "Si–H* + R–CH=CH₂ → Si–CH₂CH₂R*", "rev-vdW-DF2": -0.74, "r²SCAN+rVV10": -0.73, "optB88-vdW": -0.74, "BEEF-vdW": -0.74}, {"member": "Si–H* + R–C≡CH → Si–CH=CHR*", "rev-vdW-DF2": -0.97, "r²SCAN+rVV10": -0.99, "optB88-vdW": -0.97, "BEEF-vdW": -0.97}], "agreement": {"margin": 0.3, "all methods": {"on_each_member's_sign": {"agree": 2, "disagree": 0}, "on_each_pair's_order": {"agree": 0, "disagree": 0, "too_close_to_tell": 1}}, "r²SCAN+rVV10 against rev-vdW-DF2": {"on_each_member's_sign": {"agree": 2, "disagree": 0}, "on_each_pair's_order": {"agree": 0, "disagree": 0, "too_close_to_tell": 1}, "mean_difference": -0.005, "mean_absolute_difference_as_percent_of_the_mean_size": 1.8, "mean_absolute_difference_in_changes_between_members_as_percent_of_their_mean_size": null}, "optB88-vdW against rev-vdW-DF2": {"on_each_member's_sign": {"agree": 2, "disagree": 0}, "on_each_pair's_order": {"agree": 0, "disagree": 0, "too_close_to_tell": 1}, "mean_difference": 0.0, "mean_absolute_difference_as_percent_of_the_mean_size": 0.0, "mean_absolute_difference_in_changes_between_members_as_percent_of_their_mean_size": null}, "BEEF-vdW against rev-vdW-DF2": {"on_each_member's_sign": {"agree": 2, "disagree": 0}, "on_each_pair's_order": {"agree": 0, "disagree": 0, "too_close_to_tell": 1}, "mean_difference": 0.0, "mean_absolute_difference_as_percent_of_the_mean_size": 0.0, "mean_absolute_difference_in_changes_between_members_as_percent_of_their_mean_size": null}}}]}